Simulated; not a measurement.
{"material": "P4₁2₁2 TeO₂(110) on F-43m AlP(111)A", "family": "junctions of semiconductors and insulators", "design": {"substrate": "AlP", "film": "TeO2", "fit": 1}, "method": "One abrupt interface between two stoichiometric slabs in vacuum, at 0 K, with the film strained to the substrate. Indices are on the axes of each space group's standard setting. Each crystal was relaxed beforehand in r²SCAN+rVV10 in VASP. The learned potential PET-MAD ranked its faces and endings, and with D3 chose the arrangement, and but for magnetic metals and some other magnets set the film's thinning and inner displacements and each slab's far face, which DFT holds as they are. r²SCAN+rVV10 in our DFT code (PAW, 480 eV, dipole correction) relaxed up to 6 Å on each side of the interface, and the same atoms of each slab alone, for up to three pairs of endings. The values are those of the pair with the highest work of separation less the cost of its two cuts, which is the potential's less what the bare slabs gain in DFT. Band edges are those of the unstrained bulk crystals in HSE06, plus any spin–orbit shift from r²SCAN in VASP, lined up by the atoms' potentials in each slab's middle, and followed to the interface along any field there.", "check_against_measurements": {"summary": "The valence offsets were compared with published measurements on 103 pairs, whatever face was measured, and the conduction offsets on 40, many of them derived from measured gaps. They were 0.91 and 0.93 eV off (root mean square). Half of the valence offsets were within 0.38 eV, but 19 missed by over 1 eV, and the worst by 3.9 eV. Sorted afterwards, those with a face that is said to be made neutral by a partly filled plane, or with a warning of a field, did no better than predicting no change, and those with a gap of over 6 eV were about 1.2 eV off. The work and the dipole are unchecked. About a fifth of the library was added after this comparison: most of its magnets, ordered alloys and semimetals, every crystal of over 24 atoms, and those with Pr, Nd or a noble gas.", "properties": {"valence offset": {"bar": "missed, with a mean error in a change of 0.92 eV, against a bar of 0.35 and 1.76 for predicting no change", "least_change_taken_as_resolved": "0.95 eV"}, "conduction offset": {"bar": "missed, with a mean error in a change of 0.70 eV, against a bar of 0.35 and 1.42 for predicting no change", "least_change_taken_as_resolved": "0.95 eV"}}}, "known_limit": "Our DFT code often warns that a k-mesh, which is shifted off Γ, lacks the crystal's symmetry. For 107 bulk crystals with that warning, the HSE06 gaps were within 0.1 eV of VASP's. Its effect on the slabs is untested.", "warnings": ["Nothing tests how far the two crystals would react in time, or whether this interface could be grown. Other faces, endings or oxygen contents can give very different values."], "caution": "Some of these results are doubtful; see the notes after them.", "substrate": {"formula": "AlP", "space_group": "F-43m", "lattice_lengths_A": [5.464, 5.464, 5.464], "face": "(111)A", "cells_in_the_ending": 4, "outer_planes_before_relaxing": "Al₃, P₄ at 0.8 Å", "on_the_relaxed_bare_face": "each element's outermost atom lies at a depth of 0.0 Å for Al and 0.1 Å for P", "hse06_gap_eV": 2.27, "r2scan_rvv10_gap_without_spin_orbit_coupling_eV": 1.86, "spin_orbit_coupling_included": false, "bare_ionisation_energy_eV": 5.39, "bare_electron_affinity_eV": 3.12}, "film": {"formula": "TeO2", "space_group": "P4_12_12", "lattice_lengths_A": [4.776, 4.776, 7.6], "face": "(110)", "cells_in_the_ending": 1, "outer_planes_before_relaxing": "O, Te₂ at 0.5 Å, O at 0.8 Å, O₂ at 1.7 Å (the cut goes through a plane of TeO₂, and leaves it partly filled, with O)", "on_the_relaxed_bare_face": "each element's outermost atom lies at a depth of 0.0 Å for O and 0.5 Å for Te", "note": "The lattice lengths are the unstrained crystal's, and the bare levels the strained film's.", "hse06_gap_eV": 4.13, "r2scan_rvv10_gap_without_spin_orbit_coupling_eV": 3.46, "spin_orbit_coupling_included": true, "bare_ionisation_energy_eV": 6.24, "bare_electron_affinity_eV": 2.11}, "fit": "2 cells of TeO₂(110) on 8 of AlP(111)A, with [001] along [10-1], in 103.4 Å² and 256 atoms; the film is strained by +1.7% and −0.9% in the plane and −0.4% along its normal", "values": {"valence_offset_eV": -1.35, "conduction_offset_eV": 0.51, "work_of_separation_J_per_m2": 1.34, "shortest_distance_across_A": 1.7, "interface_dipole_eV": -0.5, "alignment": "straddling (type I), with the lower conduction edge in AlP and the higher valence edge in AlP"}, "standard_errors": {}, "definitions": {"valence_offset_eV": "The film's valence edge less the substrate's.", "conduction_offset_eV": "The film's conduction edge less the substrate's.", "work_of_separation_J_per_m2": "The energy to part the interface into two relaxed slabs, with the film still strained.", "shortest_distance_across_A": "The shortest distance between an atom of the substrate and one of the film.", "interface_dipole_eV": "How far joining raises the film's levels against the substrate's, from where a common vacuum level puts them."}, "search": ["the learned potential PET-MAD, with D3's dispersion, relaxed 64 placings of 4 pairs of endings, and has a work of separation of 1.36 J/m² for this one", "AlP(111)A is made neutral by a partly filled outer plane, and ends, before relaxing and in 4 cells of its face, in Al₃, P₄ at 0.8 Å", "TeO₂ ends, before relaxing and in one cell of its face, in O, Te₂ at 0.5 Å, O at 0.8 Å, O₂ at 1.7 Å (the cut goes through a plane of TeO₂, and leaves it partly filled, with O)", "TeO₂ is chiral, and the search may have laid it in either hand"], "other_endings": ["in the same DFT with AlP ending in P, Al₄ at 2.4 Å and TeO₂ ending in Te₂, O₂ at 0.4 Å, O₂ at 1.3 Å, O₂ at 2.0 Å (the cut goes through a plane of Te₄, and leaves it partly filled, with Te₂), which ranks 0.32 J/m² behind: valence offset −0.49 eV, conduction offset +1.37 eV, dipole −0.81 eV and work of separation 1.21 J/m², with a bare ionisation energy of 6.56 eV for AlP, a bare ionisation energy of 6.25 eV for TeO₂ and O–P nearest across (its joined cell's furthest atom, of O, moved 1.81 Å; less sure, for a field in a slab, states deep in a bare slab's gap, a rearranged joined cell, a rearranged bare slab and the start of a reaction or of mixing)", "in the same DFT with AlP ending in P, Al₄ at 2.4 Å, which ranks 0.34 J/m² behind: valence offset −0.16 eV, conduction offset +1.70 eV, dipole −0.49 eV and work of separation 1.21 J/m², with a bare ionisation energy of 6.56 eV for AlP and O–Al nearest across (its joined cell's furthest atom, of O, moved 2.01 Å; less sure, for a field in a slab, states deep in a bare slab's gap, a rearranged joined cell, a rearranged bare slab and the start of a reaction or of mixing)"], "bonding": "shortest distance across 1.70 Å (O–Al, the film's atom first); contacts within 1.17 times their covalent radii and 0.7 Å of both atoms' shortest: O–Al 4.8 per nm² at 1.70–1.80 Å, Te–P 1.9 per nm² at 2.51–2.68 Å, Te–Al 1.0 per nm² at 2.86 Å", "structure": {"cell_A": [[7.727, 0.0, 0.0], [0.0, 13.383, 0.0], [0.0, 0.0, 57.6]], "symbols": "Al P P P P Al Al Al Al P P P P Al Al Al Al P P P P Al Al Al Al P P P P Al Al Al Al P P P P Al Al Al Al P P P P Al Al Al Al P P P P Al Al Al Al P P P P Al Al Al Al P P P P Al Al Al Al P P P P Al Al Al Al P P P P Al Al Al Al P P P P Al Al Al Al P P P P Al Al Al Al P P P P Al Al Al O Te Te O O O O O O O Te Te Te Te O O O O O O O O Te Te Te Te O O O O O O O O Te Te Te Te O O O O O O O O Te Te Te Te O O O O O O O O Te Te Te Te O O O O O O O Te Te O O Te Te O O O O O O O Te Te Te Te O O O O O O O O Te Te Te Te O O O O O O O O Te Te Te Te O O O O O O O O Te Te Te Te O O O O O O O O Te Te Te Te O O O O O O O Te Te O", "substrate_atoms": 112, "positions_from_the_learned_potential_A": [[5.79, 7.81, 7.01], [3.77, 2.18, 7.91], [5.79, 5.69, 7.91], [0.09, 2.18, 7.9], [1.93, 5.58, 7.74], [3.72, 6.61, 8.78], [1.93, 3.51, 8.78], [0.14, 6.61, 8.79], [5.79, 3.35, 8.43], [5.8, 3.35, 10.9], [0.01, 6.69, 11.12], [1.93, 3.35, 11.12], [3.86, 6.69, 11.12], [1.93, 1.12, 11.85], [3.86, 4.46, 11.85], [5.8, 1.12, 11.85], [7.73, 4.46, 11.85], [0.0, 4.46, 14.21], [5.8, 1.12, 14.21], [3.86, 4.46, 14.21], [1.93, 1.12, 14.21], [3.86, 2.23, 15.0], [5.8, 5.58, 15.0], [0.0, 2.23, 15.0], [1.93, 5.58, 15.0], [1.93, 5.58, 17.37], [0.0, 2.23, 17.37], [5.8, 5.58, 17.37], [3.86, 2.23, 17.37], [5.8, 3.35, 18.16], [0.0, 6.69, 18.16], [1.93, 3.35, 18.16], [3.86, 6.69, 18.16], [3.86, 6.69, 20.52], [1.93, 3.35, 20.52], [0.0, 6.69, 20.52], [5.8, 3.35, 20.52], [0.0, 4.46, 21.31], [5.8, 1.12, 21.31], [3.86, 4.46, 21.31], [1.93, 1.12, 21.31], [1.94, 1.13, 23.65], [3.9, 4.5, 23.66], [5.85, 1.09, 23.69], [0.02, 4.43, 23.69], [1.95, 5.6, 24.45], [0.04, 2.22, 24.54], [5.84, 5.57, 24.58], [3.91, 2.25, 24.36], [3.97, 2.24, 26.65], [5.94, 5.5, 26.94], [0.22, 2.3, 27.02], [2.1, 5.75, 26.77], [2.25, 3.55, 27.57], [0.13, 6.69, 27.55], [5.82, 3.27, 27.67], [1.93, 1.12, 7.01], [7.63, 8.87, 7.91], [1.93, 12.38, 7.91], [3.95, 8.87, 7.9], [5.79, 12.27, 7.74], [7.58, 13.3, 8.78], [5.79, 10.21, 8.78], [4.01, 13.3, 8.79], [1.93, 10.04, 8.43], [1.93, 10.04, 10.9], [3.87, 13.38, 11.12], [5.8, 10.04, 11.12], [7.72, 13.38, 11.12], [5.8, 7.81, 11.85], [0.0, 11.15, 11.85], [1.93, 7.81, 11.85], [3.86, 11.15, 11.85], [3.86, 11.15, 14.21], [1.93, 7.81, 14.21], [0.0, 11.15, 14.21], [5.8, 7.81, 14.21], [0.0, 8.92, 15.0], [1.93, 12.27, 15.0], [3.86, 8.92, 15.0], [5.8, 12.27, 15.0], [5.8, 12.27, 17.37], [3.86, 8.92, 17.37], [1.93, 12.27, 17.37], [0.0, 8.92, 17.37], [1.93, 10.04, 18.16], [3.86, 13.38, 18.16], [5.8, 10.04, 18.16], [0.0, 13.38, 18.16], [0.0, 0.0, 20.52], [5.8, 10.04, 20.52], [3.86, 13.38, 20.52], [1.93, 10.04, 20.52], [3.86, 11.15, 21.31], [1.93, 7.81, 21.31], [0.0, 11.15, 21.31], [5.8, 7.81, 21.31], [5.82, 7.77, 23.67], [7.61, 11.14, 23.66], [1.9, 7.81, 23.63], [3.85, 11.15, 23.66], [5.73, 12.28, 24.64], [3.85, 8.88, 24.4], [1.85, 12.25, 24.25], [7.72, 8.92, 24.49], [0.02, 8.98, 26.9], [2.03, 12.13, 26.54], [3.85, 8.66, 26.66], [5.75, 12.28, 27.04], [5.64, 9.91, 27.53], [3.71, 0.09, 27.54], [2.14, 9.94, 27.5], [7.27, 11.92, 50.59], [6.6, 10.42, 49.87], [4.32, 6.3, 49.77], [4.75, 11.1, 49.56], [5.55, 7.14, 48.65], [2.79, 12.96, 48.71], [1.97, 9.68, 47.9], [6.86, 10.62, 47.97], [7.6, 8.09, 47.14], [0.92, 12.13, 46.89], [0.61, 10.06, 46.75], [6.25, 6.91, 46.59], [2.36, 13.3, 46.64], [4.3, 10.1, 46.44], [3.8, 12.14, 46.23], [4.8, 8.06, 46.14], [5.72, 10.53, 45.24], [2.87, 9.73, 45.24], [1.93, 13.11, 44.55], [6.8, 7.26, 44.6], [7.68, 11.48, 43.66], [1.0, 8.85, 43.66], [0.48, 6.82, 43.4], [6.28, 10.3, 43.21], [2.4, 10.03, 43.21], [4.34, 6.82, 43.05], [3.86, 8.86, 42.84], [4.82, 11.47, 42.84], [5.78, 7.18, 41.89], [2.9, 13.15, 41.89], [1.91, 9.68, 41.19], [6.77, 10.66, 41.18], [7.68, 8.14, 40.3], [1.0, 12.2, 40.3], [0.48, 10.17, 40.04], [6.28, 6.96, 39.85], [2.4, 13.37, 39.85], [4.34, 10.16, 39.69], [3.86, 12.2, 39.48], [4.82, 8.13, 39.48], [5.78, 10.52, 38.53], [2.9, 9.8, 38.53], [1.91, 13.03, 37.83], [6.77, 7.32, 37.82], [7.68, 11.48, 36.94], [1.0, 8.85, 36.93], [0.48, 6.82, 36.68], [6.28, 10.3, 36.49], [2.4, 10.03, 36.49], [4.34, 6.82, 36.33], [3.86, 8.86, 36.12], [4.82, 11.47, 36.12], [5.77, 7.25, 35.18], [2.83, 13.13, 35.08], [1.88, 9.76, 34.4], [6.8, 10.59, 34.4], [7.66, 8.11, 33.42], [1.05, 12.21, 33.19], [0.46, 10.1, 33.19], [6.25, 6.84, 33.08], [2.54, 13.37, 33.17], [4.53, 10.09, 33.1], [3.87, 12.16, 32.67], [4.89, 8.12, 32.74], [5.78, 10.61, 31.82], [3.29, 9.78, 31.59], [2.58, 0.28, 28.9], [6.7, 6.79, 31.09], [2.49, 10.26, 29.19], [0.55, 7.53, 30.24], [4.07, 10.85, 30.14], [5.31, 9.73, 29.27], [7.27, 5.23, 50.59], [6.6, 3.72, 49.87], [4.32, 12.99, 49.77], [4.75, 4.41, 49.56], [5.55, 0.45, 48.65], [2.79, 6.27, 48.71], [1.97, 2.98, 47.9], [6.86, 3.93, 47.97], [7.6, 1.4, 47.14], [0.92, 5.44, 46.89], [0.61, 3.37, 46.75], [6.25, 0.22, 46.59], [2.36, 6.61, 46.64], [4.3, 3.4, 46.44], [3.8, 5.44, 46.23], [4.8, 1.37, 46.14], [5.72, 3.83, 45.24], [2.87, 3.04, 45.24], [1.93, 6.41, 44.55], [6.8, 0.57, 44.6], [7.68, 4.79, 43.66], [1.0, 2.16, 43.66], [0.48, 0.13, 43.4], [6.28, 3.61, 43.21], [2.4, 3.34, 43.21], [4.34, 0.13, 43.05], [3.86, 2.16, 42.84], [4.82, 4.78, 42.84], [5.78, 0.49, 41.89], [2.9, 6.46, 41.89], [1.91, 2.99, 41.19], [6.77, 3.97, 41.18], [7.68, 1.45, 40.3], [1.0, 5.51, 40.3], [0.48, 3.48, 40.04], [6.28, 0.26, 39.85], [2.4, 6.68, 39.85], [4.34, 3.47, 39.69], [3.86, 5.51, 39.48], [4.82, 1.44, 39.48], [5.78, 3.83, 38.53], [2.9, 3.11, 38.53], [1.91, 6.34, 37.83], [6.77, 0.63, 37.82], [7.68, 4.79, 36.94], [1.0, 2.16, 36.93], [0.48, 0.13, 36.68], [6.28, 3.61, 36.49], [2.4, 3.34, 36.49], [4.34, 0.13, 36.33], [3.86, 2.16, 36.12], [4.82, 4.78, 36.12], [5.75, 0.52, 35.24], [2.89, 6.45, 35.19], [1.94, 3.0, 34.41], [6.83, 3.81, 34.43], [0.1, 1.45, 33.39], [0.98, 5.5, 33.58], [0.53, 3.43, 33.2], [6.52, 0.22, 32.59], [2.41, 6.66, 33.09], [4.59, 3.32, 33.12], [3.87, 5.52, 32.79], [4.95, 1.43, 32.71], [5.82, 4.0, 31.89], [3.33, 3.18, 31.62], [1.89, 6.38, 31.05], [6.95, 0.42, 30.84], [2.58, 3.73, 29.26], [0.65, 13.38, 28.2], [4.11, 4.32, 30.23], [5.33, 3.18, 29.33]], "relaxed_positions_A": [[5.79, 7.81, 7.01], [3.77, 2.18, 7.91], [5.79, 5.69, 7.91], [0.09, 2.18, 7.9], [1.93, 5.58, 7.74], [3.72, 6.61, 8.78], [1.93, 3.51, 8.78], [0.14, 6.61, 8.79], [5.79, 3.35, 8.43], [5.8, 3.35, 10.9], [0.01, 6.69, 11.12], [1.93, 3.35, 11.12], [3.86, 6.69, 11.12], [1.93, 1.12, 11.85], [3.86, 4.46, 11.85], [5.8, 1.12, 11.85], [7.73, 4.46, 11.85], [0.0, 4.46, 14.21], [5.8, 1.12, 14.21], [3.86, 4.46, 14.21], [1.93, 1.12, 14.21], [3.86, 2.23, 15.0], [5.8, 5.58, 15.0], [0.0, 2.23, 15.0], [1.93, 5.58, 15.0], [1.93, 5.58, 17.37], [0.0, 2.23, 17.37], [5.8, 5.58, 17.37], [3.86, 2.23, 17.37], [5.8, 3.35, 18.16], [0.0, 6.69, 18.16], [1.93, 3.35, 18.16], [3.86, 6.69, 18.16], [3.86, 6.69, 20.52], [1.93, 3.35, 20.52], [0.0, 6.69, 20.52], [5.8, 3.35, 20.52], [0.0, 4.46, 21.31], [5.8, 1.12, 21.31], [3.86, 4.46, 21.31], [1.93, 1.12, 21.31], [1.97, 1.14, 23.67], [3.93, 4.51, 23.68], [5.88, 1.09, 23.72], [0.07, 4.47, 23.72], [2.0, 5.68, 24.43], [0.08, 2.25, 24.57], [5.88, 5.57, 24.61], [3.95, 2.26, 24.38], [4.07, 2.27, 26.69], [6.03, 5.53, 26.97], [0.35, 2.46, 27.03], [2.35, 6.19, 26.75], [2.46, 3.74, 27.58], [0.19, 6.74, 27.55], [5.94, 3.32, 27.71], [1.93, 1.12, 7.01], [7.63, 8.87, 7.91], [1.93, 12.38, 7.91], [3.95, 8.87, 7.9], [5.79, 12.27, 7.74], [7.58, 13.3, 8.78], [5.79, 10.21, 8.78], [4.01, 13.3, 8.79], [1.93, 10.04, 8.43], [1.93, 10.04, 10.9], [3.87, 13.38, 11.12], [5.8, 10.04, 11.12], [7.72, 13.38, 11.12], [5.8, 7.81, 11.85], [0.0, 11.15, 11.85], [1.93, 7.81, 11.85], [3.86, 11.15, 11.85], [3.86, 11.15, 14.21], [1.93, 7.81, 14.21], [0.0, 11.15, 14.21], [5.8, 7.81, 14.21], [0.0, 8.92, 15.0], [1.93, 12.27, 15.0], [3.86, 8.92, 15.0], [5.8, 12.27, 15.0], [5.8, 12.27, 17.37], [3.86, 8.92, 17.37], [1.93, 12.27, 17.37], [0.0, 8.92, 17.37], [1.93, 10.04, 18.16], [3.86, 13.38, 18.16], [5.8, 10.04, 18.16], [0.0, 13.38, 18.16], [0.0, 0.0, 20.52], [5.8, 10.04, 20.52], [3.86, 13.38, 20.52], [1.93, 10.04, 20.52], [3.86, 11.15, 21.31], [1.93, 7.81, 21.31], [0.0, 11.15, 21.31], [5.8, 7.81, 21.31], [5.77, 7.78, 23.69], [7.58, 11.16, 23.68], [1.81, 7.85, 23.6], [3.83, 11.12, 23.7], [5.69, 12.27, 24.67], [3.77, 8.84, 24.39], [1.83, 12.26, 24.27], [7.64, 8.96, 24.51], [-0.13, 8.98, 26.91], [1.98, 12.14, 26.59], [3.51, 8.35, 26.7], [5.6, 12.09, 27.06], [5.46, 9.7, 27.58], [3.71, 0.08, 27.56], [1.93, 9.95, 27.57], [7.29, 11.96, 50.58], [6.62, 10.45, 49.86], [4.34, 6.33, 49.76], [4.77, 11.13, 49.55], [5.57, 7.18, 48.64], [2.81, 12.99, 48.7], [1.99, 9.71, 47.89], [6.88, 10.65, 47.96], [7.62, 8.12, 47.13], [0.94, 12.16, 46.88], [0.63, 10.09, 46.73], [6.27, 6.94, 46.58], [2.38, 13.33, 46.62], [4.32, 10.13, 46.42], [3.82, 12.17, 46.21], [4.82, 8.09, 46.13], [5.74, 10.56, 45.23], [2.89, 9.76, 45.23], [1.95, 13.14, 44.54], [6.82, 7.3, 44.58], [7.7, 11.52, 43.65], [1.02, 8.88, 43.65], [0.5, 6.85, 43.39], [6.3, 10.33, 43.2], [2.42, 10.06, 43.2], [4.36, 6.85, 43.04], [3.88, 8.89, 42.83], [4.84, 11.51, 42.83], [5.8, 7.21, 41.88], [2.92, 13.18, 41.88], [1.93, 9.71, 41.17], [6.79, 10.69, 41.17], [7.7, 8.17, 40.29], [1.02, 12.23, 40.28], [0.5, 10.2, 40.03], [6.3, 6.99, 39.84], [2.42, 13.41, 39.84], [4.36, 10.19, 39.68], [3.88, 12.23, 39.46], [4.84, 8.16, 39.47], [5.8, 10.56, 38.51], [2.92, 9.84, 38.51], [1.93, 13.06, 37.81], [6.79, 7.35, 37.81], [7.7, 11.52, 36.92], [1.02, 8.88, 36.92], [0.5, 6.85, 36.66], [6.3, 10.33, 36.48], [2.42, 10.06, 36.47], [4.36, 6.85, 36.32], [3.88, 8.89, 36.1], [4.84, 11.51, 36.1], [5.79, 7.28, 35.17], [2.86, 13.15, 35.08], [1.91, 9.78, 34.38], [6.8, 10.58, 34.34], [7.7, 8.13, 33.37], [1.05, 12.23, 33.23], [0.51, 10.14, 33.18], [6.28, 6.87, 33.1], [2.53, 13.39, 33.19], [4.55, 10.1, 33.08], [3.82, 12.18, 32.65], [4.95, 8.17, 32.7], [5.68, 10.64, 31.7], [3.24, 9.78, 31.63], [2.58, 0.37, 28.94], [6.73, 6.72, 31.09], [2.4, 10.23, 29.22], [0.55, 7.52, 30.28], [4.0, 10.8, 30.16], [5.1, 9.54, 29.29], [7.29, 5.27, 50.58], [6.62, 3.76, 49.86], [4.34, 13.03, 49.76], [4.77, 4.44, 49.55], [5.57, 0.48, 48.64], [2.81, 6.3, 48.7], [1.99, 3.02, 47.89], [6.88, 3.96, 47.96], [7.62, 1.43, 47.13], [0.94, 5.47, 46.88], [0.63, 3.4, 46.73], [6.27, 0.25, 46.58], [2.38, 6.64, 46.62], [4.32, 3.44, 46.42], [3.82, 5.48, 46.21], [4.82, 1.4, 46.13], [5.74, 3.87, 45.23], [2.89, 3.07, 45.23], [1.95, 6.45, 44.54], [6.82, 0.6, 44.58], [7.7, 4.82, 43.65], [1.02, 2.19, 43.65], [0.5, 0.16, 43.39], [6.3, 3.64, 43.2], [2.42, 3.37, 43.2], [4.36, 0.16, 43.04], [3.88, 2.2, 42.83], [4.84, 4.82, 42.83], [5.8, 0.52, 41.88], [2.92, 6.49, 41.88], [1.93, 3.02, 41.17], [6.79, 4.0, 41.17], [7.7, 1.48, 40.29], [1.02, 5.54, 40.28], [0.5, 3.51, 40.03], [6.3, 0.3, 39.84], [2.42, 6.71, 39.84], [4.36, 3.5, 39.68], [3.88, 5.54, 39.46], [4.84, 1.47, 39.47], [5.8, 3.86, 38.51], [2.92, 3.14, 38.51], [1.93, 6.37, 37.81], [6.79, 0.66, 37.81], [7.7, 4.82, 36.92], [1.02, 2.19, 36.92], [0.5, 0.16, 36.66], [6.3, 3.64, 36.48], [2.42, 3.37, 36.47], [4.36, 0.16, 36.32], [3.88, 2.2, 36.1], [4.84, 4.82, 36.1], [5.76, 0.54, 35.22], [2.91, 6.48, 35.18], [1.96, 3.01, 34.39], [6.84, 3.86, 34.42], [0.06, 1.49, 33.37], [1.03, 5.53, 33.57], [0.54, 3.46, 33.21], [6.48, 0.27, 32.6], [2.44, 6.7, 33.11], [4.58, 3.36, 33.13], [3.91, 5.57, 32.81], [4.91, 1.46, 32.71], [5.84, 4.01, 31.91], [3.39, 3.27, 31.59], [1.9, 6.4, 31.07], [6.93, 0.47, 30.85], [2.72, 3.98, 29.24], [0.74, 13.51, 28.28], [4.27, 4.43, 30.28], [5.41, 3.23, 29.37]], "largest_force_eV_per_A": 0.056}, "notes_on_the_results": {"warnings": ["AlP's bare levels, and so the dipole, are those of its partly filled plane, and may be far from a real surface's. So may the line-up, where the crystals hardly bond.", "The slab of TeO₂ carries a field, by which its levels are put 0.22 eV lower at the interface than in its middle. The values are less sure for that.", "TeO₂'s bare levels, and so the dipole, are those of its partly filled plane, and may be far from a real surface's. So may the line-up, where the crystals hardly bond.", "The joined cell has rearranged, moving an atom of O in TeO₂ by 2.6 Å, and another search could end elsewhere.", "The crystals have begun to react or mix, and the values include that. These atoms have lost at least half of their shortest bonds to their own crystal, and are bonded to the other: 3 O of TeO₂ (from Te to Al) and 1 Te of TeO₂ (from O to P).", "Alone, the slab of TeO₂ has rearranged, moving an atom of O by 2.5 Å. Its bare levels are that slab's, and the work is measured against it."]}, "run_times": ["structure search with the learned potential PET-MAD and D3 (256 atoms): 1,152 s on 16 vCPUs (AMD EPYC).", "r²SCAN+rVV10 potentials and edges of a bulk crystal in our DFT code, 2 runs (2 to 12 atoms): 5 to 12 s each on 16 vCPUs (AMD EPYC).", "HSE06 band edges of a bulk crystal in our DFT code, 2 runs (2 to 12 atoms): 4 to 10 s each on 16 vCPUs (AMD EPYC).", "r²SCAN+rVV10 relaxation of a slab in our DFT code, 7 runs (112 to 256 atoms): 69 to 2,099 s each on 16 vCPUs (Intel Xeon).", "r²SCAN+rVV10 single point of a slab in our DFT code, 7 runs (112 to 256 atoms): 61 to 521 s each on 16 vCPUs (Intel Xeon)."]}